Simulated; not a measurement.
{"series": "Reactions of MoH2Cl3 in the gas: exchange at Mo–Cl", "what_changes": "the other molecule", "about": "These values are gathered from the members' own records, and the series may have further members that aren't given here. A pair of members is compared in the methods that have both. The methods disagree on it if two put it in opposite orders, each by more than any stated margin, and it's otherwise too close to tell if one is within that margin. Signs are counted likewise. A percentage is null where the mean size is within the margin. Agreement between methods doesn't show that they're right.", "quantities": [{"quantity": "the reaction's enthalpy at 298 K, in kJ/mol", "methods_and_checks": ["Single points in def2-TZVPD in PySCF, on ωB97X-D3(BJ) structures (or in a few cases ωB97X-V's) that the learned potential OrbMol-v2 proposed, with harmonic thermal terms. Each is one reaction of free molecules in the gas, which was listed by rule, and the pair may react faster in another way. Against measurements on small molecules, ωB97M-V missed three of our five marks. Its reaction enthalpies are off by 7 kJ/mol on average (8%) in 27 cases with no transition metal, which passed, and by 20 (24%) in 14 with one, which missed. Its 16 rates of abstraction are off threefold on average, which passed. Its 12 other rates are off twentyfold, and their changes between like cases by 106%, which missed. The worst are its only two of transition metals: Ti(NMe2)4 with NH3 is ten million times too slow, for no known reason, and Fe(CO)4 with H2, which changes spin, 20,000 times too fast. Its 20 activation energies are off by 7 kJ/mol (42%), which missed. In that order CCSD(T), which lacks that Ti case, is off by 6%, 16%, elevenfold, eightfold and 21%. Four more cases have no calculated rate. Nearly all the rates are of silanes and germanes, and none is of Mo, W, Ru, Rh or Ir, nor of an exchange between centres, a silylation, an addition to an oxo or a transfer of O."], "members": [{"member": "MoH2Cl3 + AlH3 → MoH3Cl2 + AlH2Cl", "note": "Its own record has doubts.", "ωB97M-V": -66.1, "PW6B95-D3(BJ)": -58.8, "PBE0-D3(BJ)": -59.8, "r²SCAN-D4": -60.8}, {"member": "MoH2Cl3 + BH3 → MoH3Cl2 + BH2Cl", "note": "Its own record has doubts.", "ωB97M-V": -1.8, "PW6B95-D3(BJ)": 2.9, "PBE0-D3(BJ)": 0.5, "r²SCAN-D4": 3.2}, {"member": "MoH2Cl3 + H2 → MoH3Cl2 + HCl", "ωB97M-V": 84.8, "PW6B95-D3(BJ)": 94.6, "PBE0-D3(BJ)": 89.8, "r²SCAN-D4": 98.3}, {"member": "MoH2Cl3 + SiH4 → MoH3Cl2 + SiH3Cl", "note": "Its own record has doubts.", "ωB97M-V": 10.3, "PW6B95-D3(BJ)": 18.5, "PBE0-D3(BJ)": 16.6, "r²SCAN-D4": 19.3}], "agreement": {"margin": 4.0, "all methods": {"on_each_member's_sign": {"agree": 3, "disagree": 0, "too_close_to_tell": 1}, "on_each_pair's_order": {"agree": 6, "disagree": 0}}, "PW6B95-D3(BJ) against ωB97M-V": {"on_each_member's_sign": {"agree": 3, "disagree": 0, "too_close_to_tell": 1}, "on_each_pair's_order": {"agree": 6, "disagree": 0}, "mean_difference": 7.5, "mean_absolute_difference_as_percent_of_the_mean_size": 18.4, "mean_absolute_difference_in_changes_between_members_as_percent_of_their_mean_size": 3.5}, "PBE0-D3(BJ) against ωB97M-V": {"on_each_member's_sign": {"agree": 3, "disagree": 0, "too_close_to_tell": 1}, "on_each_pair's_order": {"agree": 6, "disagree": 0}, "mean_difference": 4.97, "mean_absolute_difference_as_percent_of_the_mean_size": 12.2, "mean_absolute_difference_in_changes_between_members_as_percent_of_their_mean_size": 2.9}, "r²SCAN-D4 against ωB97M-V": {"on_each_member's_sign": {"agree": 3, "disagree": 0, "too_close_to_tell": 1}, "on_each_pair's_order": {"agree": 6, "disagree": 0}, "mean_difference": 8.2, "mean_absolute_difference_as_percent_of_the_mean_size": 20.1, "mean_absolute_difference_in_changes_between_members_as_percent_of_their_mean_size": 6.3}}}]}